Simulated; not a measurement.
{"material": "Pnma Ca₂Ge(011) on F-43m AlSb(110)", "family": "junctions of semiconductors and insulators", "design": {"substrate": "AlSb", "film": "Ca2Ge", "fit": 1}, "method": "One abrupt interface between two stoichiometric slabs in vacuum, at 0 K, with the film strained to the substrate. Indices are on the axes of each space group's standard setting. Each crystal was relaxed beforehand in r²SCAN+rVV10 in VASP. The learned potential PET-MAD ranked its faces and endings, and with D3 chose the arrangement, and but for magnetic metals and some other magnets set the film's thinning and inner displacements and each slab's far face, which DFT holds as they are. r²SCAN+rVV10 in our DFT code (PAW, 480 eV, dipole correction) relaxed up to 6 Å on each side of the interface, and the same atoms of each slab alone, for up to three pairs of endings. The values are those of the pair with the highest work of separation less the cost of its two cuts, which is the potential's less what the bare slabs gain in DFT. Band edges are those of the unstrained bulk crystals in HSE06, plus any spin–orbit shift from r²SCAN in VASP, lined up by the atoms' potentials in each slab's middle, and followed to the interface along any field there.", "check_against_measurements": {"summary": "The valence offsets were compared with published measurements on 103 pairs, whatever face was measured, and the conduction offsets on 40, many of them derived from measured gaps. They were 0.91 and 0.93 eV off (root mean square). Half of the valence offsets were within 0.38 eV, but 19 missed by over 1 eV, and the worst by 3.9 eV. Sorted afterwards, those with a face that is said to be made neutral by a partly filled plane, or with a warning of a field, did no better than predicting no change, and those with a gap of over 6 eV were about 1.2 eV off. The work and the dipole are unchecked. About a fifth of the library was added after this comparison: most of its magnets, ordered alloys and semimetals, every crystal of over 24 atoms, and those with Pr, Nd or a noble gas.", "properties": {"valence offset": {"bar": "missed, with a mean error in a change of 0.92 eV, against a bar of 0.35 and 1.76 for predicting no change", "least_change_taken_as_resolved": "0.95 eV"}, "conduction offset": {"bar": "missed, with a mean error in a change of 0.70 eV, against a bar of 0.35 and 1.42 for predicting no change", "least_change_taken_as_resolved": "0.95 eV"}}}, "known_limit": "Our DFT code often warns that a k-mesh, which is shifted off Γ, lacks the crystal's symmetry. For 107 bulk crystals with that warning, the HSE06 gaps were within 0.1 eV of VASP's. Its effect on the slabs is untested.", "warnings": ["Nothing tests how far the two crystals would react in time, or whether this interface could be grown. Other faces, endings or oxygen contents can give very different values."], "caution": "Some of these results are doubtful; see the notes after them.", "substrate": {"formula": "AlSb", "space_group": "F-43m", "lattice_lengths_A": [6.165, 6.165, 6.165], "face": "(110)", "cells_in_the_ending": 1, "outer_planes_before_relaxing": "AlSb, AlSb at 2.2 Å", "on_the_relaxed_bare_face": "each element's outermost atom lies at a depth of 0.0 Å for Sb and 0.8 Å for Al", "hse06_gap_eV": 1.55, "r2scan_rvv10_gap_without_spin_orbit_coupling_eV": 1.45, "spin_orbit_coupling_included": true, "bare_ionisation_energy_eV": 5.07, "bare_electron_affinity_eV": 3.51}, "film": {"formula": "Ca2Ge", "space_group": "Pnma", "lattice_lengths_A": [7.615, 4.823, 8.999], "face": "(011)", "cells_in_the_ending": 1, "outer_planes_before_relaxing": "Ca₂, Ca₂Ge₂ at 1.1 Å, Ca₂Ge₂ at 2.5 Å", "on_the_relaxed_bare_face": "each element's outermost atom lies at a depth of 0.0 Å for Ca and 1.0 Å for Ge", "note": "The lattice lengths are the unstrained crystal's, and the bare levels the strained film's.", "hse06_gap_eV": 0.69, "r2scan_rvv10_gap_without_spin_orbit_coupling_eV": 0.56, "spin_orbit_coupling_included": true, "bare_ionisation_energy_eV": 2.58, "bare_electron_affinity_eV": 1.89}, "fit": "1 cell of Ca₂Ge(011) on 3 of AlSb(110), with [100] along [1-1-2], in 80.6 Å² and 138 atoms; the film is strained by +4.6% and −0.9% in the plane and −1.2% along its normal", "values": {"valence_offset_eV": 0.32, "conduction_offset_eV": -0.54, "work_of_separation_J_per_m2": 1.49, "shortest_distance_across_A": 2.55, "interface_dipole_eV": -2.16, "alignment": "straddling (type I), with the lower conduction edge in Ca₂Ge and the higher valence edge in Ca₂Ge"}, "standard_errors": {}, "definitions": {"valence_offset_eV": "The film's valence edge less the substrate's.", "conduction_offset_eV": "The film's conduction edge less the substrate's.", "work_of_separation_J_per_m2": "The energy to part the interface into two relaxed slabs, with the film still strained.", "shortest_distance_across_A": "The shortest distance between an atom of the substrate and one of the film.", "interface_dipole_eV": "How far joining raises the film's levels against the substrate's, from where a common vacuum level puts them."}, "search": ["the learned potential PET-MAD, with D3's dispersion, relaxed 32 placings, and has a work of separation of 1.55 J/m² for this one", "AlSb ends, before relaxing and in one cell of its face, in AlSb, AlSb at 2.2 Å", "Ca₂Ge ends, before relaxing and in one cell of its face, in Ca₂, Ca₂Ge₂ at 1.1 Å, Ca₂Ge₂ at 2.5 Å"], "other_endings": [], "bonding": "shortest distance across 2.55 Å (Ge–Al, the film's atom first); contacts within 1.17 times their covalent radii and 0.7 Å of both atoms' shortest: Ge–Al 5.0 per nm² at 2.55–2.61 Å, Ca–Sb 16.1 per nm² at 2.99–3.51 Å, Ca–Al 7.4 per nm² at 3.05–3.28 Å", "structure": {"cell_A": [[4.359, 6.165, 0.0], [-8.719, 6.165, 0.0], [0.0, 0.0, 60.48]], "symbols": "Al Sb Al Sb Al Sb Al Sb Al Sb Al Sb Al Sb Al Sb Al Sb Al Sb Al Sb Al Sb Al Sb Al Sb Al Sb Al Sb Al Sb Al Sb Al Sb Al Sb Al Sb Al Sb Al Sb Al Sb Al Sb Al Sb Al Sb Al Sb Al Sb Al Sb Al Sb Al Sb Al Sb Ca Ca Ca Ca Ge Ge Ge Ge Ca Ca Ca Ca Ca Ca Ca Ca Ge Ge Ge Ge Ca Ca Ca Ca Ca Ca Ca Ca Ge Ge Ge Ge Ca Ca Ca Ca Ca Ca Ca Ca Ge Ge Ge Ge Ca Ca Ca Ca Ca Ca Ca Ca Ge Ge Ge Ge Ca Ca Ca Ca Ca Ca Ca Ca Ge Ge Ge Ge Ca Ca Ca Ca", "substrate_atoms": 66, "positions_from_the_learned_potential_A": [[-4.37, 6.65, 7.38], [-2.18, 7.9, 6.57], [-2.18, 9.22, 8.9], [-4.36, 10.77, 9.04], [-4.36, 6.19, 11.2], [-2.18, 7.74, 11.15], [-2.18, 9.25, 13.35], [-4.36, 10.79, 13.35], [-4.36, 6.17, 15.53], [-2.18, 7.71, 15.53], [-2.18, 9.25, 17.71], [-4.36, 10.79, 17.71], [-4.36, 6.17, 19.89], [-2.18, 7.71, 19.89], [-2.18, 9.25, 22.07], [-4.36, 10.79, 22.07], [-4.36, 6.19, 24.21], [-2.15, 7.65, 24.17], [-2.29, 9.34, 26.18], [-4.42, 10.88, 26.54], [-4.35, 6.1, 28.55], [-2.11, 7.75, 28.25], [-0.01, 0.49, 7.38], [-6.54, 7.9, 6.57], [-6.54, 9.22, 8.9], [0.0, 4.61, 9.04], [-0.0, 0.02, 11.2], [-6.54, 7.74, 11.15], [-6.54, 9.25, 13.35], [0.0, 4.62, 13.35], [0.0, 0.0, 15.53], [-6.54, 7.71, 15.53], [-6.54, 9.25, 17.71], [0.0, 4.62, 17.71], [-8.72, 6.17, 19.89], [-6.54, 7.71, 19.89], [2.18, 3.08, 22.07], [0.0, 4.62, 22.07], [4.31, 6.14, 24.29], [-6.57, 7.64, 24.18], [-6.53, 9.21, 26.28], [0.06, 4.65, 26.6], [0.08, 1.91, 30.05], [-6.4, 7.79, 28.59], [-0.01, 6.65, 7.38], [-2.18, 1.73, 6.57], [-2.18, 3.06, 8.9], [-4.36, 4.61, 9.04], [-0.0, 6.19, 11.2], [-2.18, 1.57, 11.15], [-2.18, 3.08, 13.35], [-4.36, 4.62, 13.35], [0.0, 6.17, 15.53], [-2.18, 1.54, 15.53], [-2.18, 3.08, 17.71], [-4.36, 4.62, 17.71], [0.0, 6.17, 19.89], [-2.18, 1.54, 19.89], [-2.18, 3.08, 22.07], [-4.36, 4.62, 22.07], [0.03, 6.1, 24.33], [2.17, 7.7, 24.26], [-2.13, 3.12, 26.4], [-4.37, 4.61, 26.35], [-0.23, 8.5, 30.09], [-2.32, 1.76, 28.69], [-2.61, 10.03, 53.91], [0.23, 4.8, 53.9], [-3.45, 3.69, 53.19], [-7.16, 7.71, 53.19], [-5.52, 10.26, 52.93], [-0.96, 7.46, 52.94], [-5.48, 5.53, 51.89], [-0.85, 2.85, 51.88], [1.81, 6.61, 51.78], [-3.79, 7.94, 51.78], [-3.77, 11.49, 50.56], [-1.54, 5.41, 50.55], [-0.63, 9.12, 50.1], [1.75, 3.24, 50.1], [-1.52, 2.15, 48.98], [-5.05, 6.4, 48.99], [-3.47, 9.03, 48.79], [0.89, 5.95, 48.79], [-3.29, 4.29, 47.68], [-7.65, 7.36, 47.68], [3.48, 5.0, 47.49], [-1.71, 6.92, 47.48], [-1.83, 10.36, 46.42], [0.19, 3.97, 46.42], [1.37, 7.75, 45.85], [-5.0, 7.96, 45.85], [0.42, 0.77, 44.78], [-3.1, 5.02, 44.79], [-1.53, 7.65, 44.59], [2.84, 4.58, 44.59], [-1.34, 2.91, 43.48], [-5.7, 5.98, 43.48], [-3.29, 9.79, 43.29], [0.24, 5.54, 43.29], [0.11, 8.98, 42.22], [-6.58, 8.76, 42.22], [3.32, 6.37, 41.65], [-3.05, 6.58, 41.65], [-6.35, 5.56, 40.58], [-1.16, 3.65, 40.59], [0.42, 6.27, 40.39], [-3.93, 9.37, 40.39], [0.61, 1.54, 39.28], [-3.76, 4.61, 39.28], [-1.35, 8.41, 39.09], [2.19, 4.17, 39.09], [2.06, 7.61, 38.02], [-4.64, 7.39, 38.02], [-3.45, 11.16, 37.45], [-1.11, 5.21, 37.45], [-4.4, 4.19, 36.38], [0.79, 2.27, 36.39], [2.36, 4.9, 36.19], [-1.99, 7.99, 36.19], [-6.17, 6.33, 35.08], [-1.81, 3.23, 35.08], [0.55, 7.08, 34.93], [-4.62, 8.88, 34.88], [4.04, 6.23, 34.22], [-2.69, 5.88, 33.93], [-1.48, 9.75, 33.25], [1.22, 4.4, 32.77], [-2.25, 2.41, 32.11], [-6.41, 7.06, 32.05], [-4.41, 9.91, 32.14], [-0.51, 6.86, 32.04], [-4.41, 4.84, 30.81], [3.65, 6.04, 31.38], [2.24, 4.8, 29.08], [-3.24, 7.56, 31.0], [-2.88, 10.85, 29.41], [-1.48, 4.85, 29.45]], "relaxed_positions_A": [[-4.37, 6.65, 7.38], [-2.18, 7.9, 6.57], [-2.18, 9.22, 8.9], [-4.36, 10.77, 9.04], [-4.36, 6.19, 11.2], [-2.18, 7.74, 11.15], [-2.18, 9.25, 13.35], [-4.36, 10.79, 13.35], [-4.36, 6.17, 15.53], [-2.18, 7.71, 15.53], [-2.18, 9.25, 17.71], [-4.36, 10.79, 17.71], [-4.36, 6.17, 19.89], [-2.18, 7.71, 19.89], [-2.18, 9.25, 22.07], [-4.36, 10.79, 22.07], [-4.36, 6.19, 24.21], [-2.14, 7.66, 24.17], [-2.27, 9.33, 26.19], [-4.42, 10.86, 26.51], [-4.34, 6.08, 28.58], [-2.05, 7.74, 28.26], [-0.01, 0.49, 7.38], [-6.54, 7.9, 6.57], [-6.54, 9.22, 8.9], [0.0, 4.61, 9.04], [-0.0, 0.02, 11.2], [-6.54, 7.74, 11.15], [-6.54, 9.25, 13.35], [0.0, 4.62, 13.35], [0.0, 0.0, 15.53], [-6.54, 7.71, 15.53], [-6.54, 9.25, 17.71], [0.0, 4.62, 17.71], [-8.72, 6.17, 19.89], [-6.54, 7.71, 19.89], [2.18, 3.08, 22.07], [0.0, 4.62, 22.07], [4.32, 6.14, 24.28], [-6.57, 7.64, 24.19], [-6.54, 9.17, 26.31], [0.05, 4.64, 26.59], [0.11, 1.98, 30.15], [-6.33, 7.84, 28.69], [-0.01, 6.65, 7.38], [-2.18, 1.73, 6.57], [-2.18, 3.06, 8.9], [-4.36, 4.61, 9.04], [-0.0, 6.19, 11.2], [-2.18, 1.57, 11.15], [-2.18, 3.08, 13.35], [-4.36, 4.62, 13.35], [0.0, 6.17, 15.53], [-2.18, 1.54, 15.53], [-2.18, 3.08, 17.71], [-4.36, 4.62, 17.71], [0.0, 6.17, 19.89], [-2.18, 1.54, 19.89], [-2.18, 3.08, 22.07], [-4.36, 4.62, 22.07], [0.04, 6.1, 24.33], [2.17, 7.71, 24.26], [-2.13, 3.12, 26.42], [-4.36, 4.62, 26.36], [-0.23, 8.52, 30.14], [-2.29, 1.82, 28.74], [-2.6, 10.02, 53.96], [0.24, 4.78, 53.95], [-3.44, 3.68, 53.23], [-7.15, 7.7, 53.24], [-5.51, 10.25, 52.98], [-0.94, 7.45, 52.99], [-5.47, 5.52, 51.94], [-0.84, 2.83, 51.93], [1.82, 6.6, 51.82], [-3.78, 7.93, 51.83], [-3.76, 11.48, 50.61], [-1.53, 5.4, 50.6], [-0.62, 9.11, 50.15], [1.76, 3.23, 50.15], [-1.51, 2.14, 49.03], [-5.04, 6.39, 49.03], [-3.46, 9.01, 48.83], [0.91, 5.94, 48.84], [-3.28, 4.27, 47.73], [-7.64, 7.35, 47.73], [3.49, 4.98, 47.53], [-1.7, 6.9, 47.53], [-1.82, 10.34, 46.47], [0.2, 3.96, 46.47], [1.39, 7.73, 45.9], [-4.99, 7.95, 45.9], [0.44, 0.76, 44.83], [-3.09, 5.01, 44.83], [-1.52, 7.64, 44.64], [2.85, 4.57, 44.64], [-1.33, 2.9, 43.53], [-5.69, 5.97, 43.53], [-3.28, 9.77, 43.33], [0.25, 5.53, 43.33], [0.13, 8.97, 42.27], [-6.57, 8.75, 42.27], [3.33, 6.36, 41.7], [-3.04, 6.57, 41.7], [-6.34, 5.55, 40.63], [-1.15, 3.63, 40.63], [0.43, 6.26, 40.44], [-3.92, 9.36, 40.44], [0.62, 1.52, 39.33], [-3.75, 4.6, 39.33], [-1.34, 8.4, 39.13], [2.2, 4.15, 39.13], [2.07, 7.59, 38.07], [-4.63, 7.37, 38.07], [-3.44, 11.15, 37.5], [-1.1, 5.2, 37.5], [-4.39, 4.18, 36.43], [0.8, 2.26, 36.43], [2.37, 4.89, 36.24], [-1.98, 7.98, 36.24], [-6.16, 6.31, 35.13], [-1.8, 3.22, 35.13], [0.55, 7.05, 34.95], [-4.63, 8.88, 34.93], [4.04, 6.19, 34.22], [-2.69, 5.87, 33.93], [-1.47, 9.74, 33.31], [1.25, 4.44, 32.65], [-2.25, 2.4, 32.16], [-6.43, 7.0, 32.1], [-4.32, 9.97, 32.26], [-0.54, 6.91, 32.09], [-4.39, 4.85, 30.86], [3.6, 5.98, 31.32], [2.23, 4.87, 28.98], [-3.27, 7.63, 30.99], [-2.91, 10.87, 29.42], [-1.44, 4.9, 29.56]], "largest_force_eV_per_A": 0.056}, "notes_on_the_results": {"warnings": ["The joined cell has rearranged, moving an atom of Al in AlSb by 2.8 Å and an atom of Ge in Ca₂Ge by 2.3 Å, and another search could end elsewhere."]}, "run_times": ["structure search with the learned potential PET-MAD and D3 (138 atoms): 298 s on 16 vCPUs (AMD EPYC).", "r²SCAN+rVV10 potentials and edges of a bulk crystal in our DFT code, 2 runs (2 to 12 atoms): 6 to 8 s each on 16 vCPUs (AMD EPYC).", "HSE06 band edges of a bulk crystal in our DFT code, 2 runs (2 to 12 atoms): 10 to 15 s each on 16 vCPUs (AMD EPYC).", "r²SCAN+rVV10 relaxation of a slab in our DFT code, 3 runs (66 to 138 atoms): 21 to 362 s each on 16 vCPUs (AMD EPYC, Intel Xeon).", "r²SCAN+rVV10 single point of a slab in our DFT code, 3 runs (66 to 138 atoms): 38 to 229 s each on 16 vCPUs (AMD EPYC)."]}